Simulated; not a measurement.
{"series": "Adsorption of oxidants on bare rutile SnO₂(110)", "what_changes": "the oxidant", "about": "These values are gathered from the members' own records, and the series may have further members that aren't given here. A pair of members is compared in the methods that have both. The methods disagree on it if two put it in opposite orders, each by more than any stated margin, and it's otherwise too close to tell if one is within that margin. Signs are counted likewise. A percentage is null where the mean size is within the margin. Agreement between methods doesn't show that they're right.", "quantities": [{"quantity": "adsorption energy, in eV", "methods_and_checks": ["Plane-wave PAW DFT, with one adsorbate in a periodic slab's cell. A learned potential proposed the poses, r²SCAN+rVV10 relaxed the best, and the other functionals took its lowest structure, which they relaxed again on metals and left as it was elsewhere, so another form may be lower in them. Each value is for the lowest structure found in which the adsorbate stays whole, counted from the clean slab and the free adsorbate, and is negative for binding. A member that reacted in every start, or in effect in its lowest structure, is missing. Reactions weren't searched for and no barrier was calculated, so a member with no remark on a lower product may be only metastable too. Members can also differ in their cell, as each one's coverage shows, and unlike surfaces in their slab's thickness and in how fully they're ended."], "members": [{"member": "H2O2", "note": "0.8 per nm²; O bonded to the surface's Sn at 2.22 Å, hydrogen-bonded; the search also met a lower product of a reaction, at -2.24 eV in r²SCAN+rVV10", "r²SCAN+rVV10": -1.66, "rev-vdW-DF2": -1.4, "RPBE-D3": -1.19, "HSE06-D3": -1.52, "ωB97M-V": -1.64}, {"member": "O2", "note": "0.8 per nm²; O partly bonded to the surface's Sn at 2.55 Å; its class is unchecked against measurements", "r²SCAN+rVV10": -0.34, "rev-vdW-DF2": -0.23, "RPBE-D3": -0.13, "HSE06-D3": -0.23, "ωB97M-V": -0.31}, {"member": "O3", "note": "0.8 per nm²; O bonded to the surface's Sn at 2.07 Å", "r²SCAN+rVV10": -1.22, "rev-vdW-DF2": -0.91, "RPBE-D3": -0.58, "HSE06-D3": -0.92, "ωB97M-V": -1.04}, {"member": "N2O", "note": "0.8 per nm²; N bonded to the surface's Sn at 2.44 Å", "r²SCAN+rVV10": -0.65, "rev-vdW-DF2": -0.48, "RPBE-D3": -0.37, "HSE06-D3": -0.59, "ωB97M-V": -0.63}, {"member": "CO2", "note": "0.8 per nm²; O bonded to the surface's Sn at 2.06 Å", "r²SCAN+rVV10": -0.8, "rev-vdW-DF2": -0.52, "RPBE-D3": -0.22, "HSE06-D3": -0.8, "ωB97M-V": -0.83}], "agreement": {"margin": 0.05, "all methods": {"on_each_member's_sign": {"agree": 5, "disagree": 0}, "on_each_pair's_order": {"agree": 9, "disagree": 1}}, "rev-vdW-DF2 against r²SCAN+rVV10": {"on_each_member's_sign": {"agree": 5, "disagree": 0}, "on_each_pair's_order": {"agree": 9, "disagree": 0, "too_close_to_tell": 1}, "mean_difference": 0.226, "mean_absolute_difference_as_percent_of_the_mean_size": 24.2, "mean_absolute_difference_in_changes_between_members_as_percent_of_their_mean_size": 15.9}, "RPBE-D3 against r²SCAN+rVV10": {"on_each_member's_sign": {"agree": 5, "disagree": 0}, "on_each_pair's_order": {"agree": 9, "disagree": 1}, "mean_difference": 0.436, "mean_absolute_difference_as_percent_of_the_mean_size": 46.7, "mean_absolute_difference_in_changes_between_members_as_percent_of_their_mean_size": 36.1}, "HSE06-D3 against r²SCAN+rVV10": {"on_each_member's_sign": {"agree": 5, "disagree": 0}, "on_each_pair's_order": {"agree": 10, "disagree": 0}, "mean_difference": 0.122, "mean_absolute_difference_as_percent_of_the_mean_size": 13.1, "mean_absolute_difference_in_changes_between_members_as_percent_of_their_mean_size": 21.2}, "ωB97M-V against r²SCAN+rVV10": {"on_each_member's_sign": {"agree": 5, "disagree": 0}, "on_each_pair's_order": {"agree": 10, "disagree": 0}, "mean_difference": 0.044, "mean_absolute_difference_as_percent_of_the_mean_size": 6.0, "mean_absolute_difference_in_changes_between_members_as_percent_of_their_mean_size": 13.4}}}]}